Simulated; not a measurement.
{"property": "wetting of a surface by a metal: the energies of its first pseudomorphic layers", "metal": "W", "substrate": "bare TiN(111), ending in Ti", "series": ["Whole layers on bare TiN(111), ending in Ti, by the metal", "Whole layers of W, by the substrate"], "slab": "The slab was cut from the bulk crystal, with 7 atomic layers, of which 4 are Ti. The lowest 3 are held at the bulk's places. A held layer of O covers its back. Its cell has 8 atoms. This slab's lowest state is magnetic in r²SCAN+rVV10, and more weakly so in RPBE, which wasn't checked against a measurement.", "method": "Plane-wave PAW DFT, with a dipole correction, a 16×16 k-mesh and 0.15 eV of Gaussian smearing, from which the energies are extrapolated to none. r²SCAN+rVV10 (cutoff 570 eV) chose the structures. PBEsol (510 eV), rev-vdW-DF2 (510 eV) and RPBE (510 eV) relaxed those again wherever they give a value, with no wider search. All are on r²SCAN+rVV10's lattice. In the DFT code each final energy had a search for lower electronic states with collinear spins, which doesn't try every magnetic order. There is no spin–orbit, zero-point or thermal term, and no vibrations were calculated. The free atom is in each method's lowest state, which needn't be the real atom's.", "search": "Each layer has one atom in the face's smallest cell. It was relaxed from several symmetric places on each of the lowest stacks so far. Each method then relaxed the best again from a shifted start with no symmetry, while the other places may be saddles. The face's smallest cell allows nothing with a longer period, such as a slightly denser or looser layer, a dislocation, a ripple, or an alloy or antiferromagnetic order within a layer, any of which could lie lower. The clean face is unreconstructed too, which favours wetting where the real one reconstructs.", "definitions": "A layer's energy is the best stack's with it less the best without it, for each atom, over the unstrained bulk metal. If the first is negative, a whole layer is lower than large islands on this bare surface, so the metal wets it in equilibrium. If it's positive, this pseudomorphic layer alone doesn't wet.", "known_errors": "This method missed our own mark against measurements. In r²SCAN+rVV10 the first layer's sign gave the observed growth in 29 of 35 pairs, and wrongly said 'wets' in 1 and 'does not wet' in 5, while guessing that metals alone are wetted gets 29. Most of the latter misses are cobalt's. Real growth needn't be in equilibrium, and no nitride or carbide was among those pairs. On twelve of their own faces, metals' layers, which should be zero, were within 0.04 eV of it (about 1% of their cohesive energies). The smallest cell can hold a layer that isn't stable. ", "doubts": ["Some of these results are doubtful; see the notes after them."], "layers'_energies_over_the_bulk_metal_eV": {"layer 1": {"r²SCAN+rVV10": 0.96, "PBEsol": 0.92, "rev-vdW-DF2": 0.78, "RPBE": 0.71}, "layer 2": {"r²SCAN+rVV10": 0.12, "PBEsol": 0.09, "rev-vdW-DF2": 0.12, "RPBE": 0.12}, "layer 3": {"r²SCAN+rVV10": 0.51, "PBEsol": 0.49, "rev-vdW-DF2": 0.45, "RPBE": 0.4}}, "agreement_on_the_sign": {"layer 1": "all 4 methods agree", "layer 2": "all 4 methods agree", "layer 3": "all 4 methods agree"}, "first_layer's_change_of_the_surface_energy_J_per_m2": {"r²SCAN+rVV10": 1.98, "PBEsol": 1.9, "rev-vdW-DF2": 1.61, "RPBE": 1.48}, "first_layer's_binding_against_free_atoms_eV": {"r²SCAN+rVV10": 7.4, "PBEsol": 8.23, "rev-vdW-DF2": 7.96, "RPBE": 6.94}, "free_atom's_unpaired_electrons": {"r²SCAN+rVV10": 6.0, "PBEsol": 6.0, "rev-vdW-DF2": 6.0, "RPBE": 6.0}, "bulk_metal_cohesive_energy_eV": {"r²SCAN+rVV10": 8.35, "PBEsol": 9.14, "rev-vdW-DF2": 8.73, "RPBE": 7.66}, "in_r²SCAN+rVV10": {"surface_cell_ang": [[2.587, -1.494], [0.0, 2.987]], "bulk_metal": "bcc, with a = 3.162 Å", "principal_strains_of_the_layers_percent": {"against its own bcc (110)": [15.7, -5.5], "against fcc (111) at the same volume per atom": [6.0, 6.0]}, "clean_slab": {"work_function_eV": 4.57}, "with 1 layer": {"neighbours_beneath_from_the_first_layer_up": ["2 Ti at 2.68 Å"], "top_layer's_other_places_over_this_one_eV": {"1 Ti at 2.72 Å and 2 Ti at 2.92 Å": 0.05, "1 Ti at 2.61 Å and 2 Ti at 3.05 Å": 0.25, "1 Ti at 2.50 Å, and straight above Ti at a depth of 2.50 Å": 0.94}, "bader_charges_from_the_first_layer_up_e": [-0.57], "Hirshfeld_moments_from_the_first_layer_up_muB": [0.0], "top_layer's_d_band_centre_within_-10_to_8_eV_of_the_Fermi_level_eV": 0.4, "work_function_eV": 5.08, "atoms_ang": ["O 0.000 0.000 2.000", "Ti 1.725 0.000 2.950", "N 0.862 1.494 4.170", "Ti 0.000 0.000 5.389", "N 1.719 0.010 6.624", "Ti 0.844 1.525 7.844", "N -0.007 0.012 9.046", "Ti 1.741 -0.028 10.262", "W 3.136 -2.444 12.478"]}, "with 2 layers": {"neighbours_beneath_from_the_first_layer_up": ["2 Ti at 2.74 Å", "2 W at 2.51 Å"], "bader_charges_from_the_first_layer_up_e": [-0.45, -0.05], "Hirshfeld_moments_from_the_first_layer_up_muB": [0.0, 0.0], "top_layer's_d_band_centre_within_-10_to_8_eV_of_the_Fermi_level_eV": 0.15, "work_function_eV": 4.55, "atoms_ang": ["O 0.000 0.000 2.000", "Ti 1.725 0.000 2.950", "N 0.862 1.494 4.170", "Ti 0.000 0.000 5.389", "N 1.722 0.005 6.627", "Ti 0.853 1.510 7.852", "N -0.005 0.009 9.054", "Ti 1.735 -0.019 10.247", "W 3.150 -2.469 12.532", "W 4.466 -4.748 14.551"]}, "with 3 layers": {"neighbours_beneath_from_the_first_layer_up": ["2 Ti at 2.73 Å", "2 W at 2.66 Å", "2 W at 2.55 Å, and straight above W at a depth of 4.26 Å"], "bader_charges_from_the_first_layer_up_e": [-0.53, 0.06, -0.06], "Hirshfeld_moments_from_the_first_layer_up_muB": [0.0, 0.0, 0.0], "top_layer's_d_band_centre_within_-10_to_8_eV_of_the_Fermi_level_eV": 0.1, "work_function_eV": 4.62, "atoms_ang": ["O 0.000 0.000 2.000", "Ti 1.725 0.000 2.950", "N 0.862 1.494 4.170", "Ti 0.000 0.000 5.389", "N 1.720 0.007 6.624", "Ti 0.851 1.512 7.847", "N -0.005 0.008 9.056", "Ti 1.733 -0.015 10.244", "W 3.163 -2.491 12.517", "W 4.497 -4.803 14.714", "W 5.807 -7.071 16.776"]}}, "notes_on_the_results": {"doubts": ["The clean slab is magnetic in r²SCAN+rVV10, PBEsol, rev-vdW-DF2 and RPBE, which may be an artefact, and the energies there include whatever of that magnetism the metal quenches."]}, "run_times": ["r²SCAN+rVV10 relaxation of a clean slab (8 atoms): 151 s on 16 vCPUs (AMD EPYC).", "r²SCAN+rVV10 relaxation of whole layers, with the search for lower states, in the DFT code, 31 runs (9 to 11 atoms): 94 to 464 s each on 8 vCPUs (AMD EPYC).", "r²SCAN+rVV10 relaxation of whole layers from a shifted start, with no symmetry, in the DFT code, 3 runs (9 to 11 atoms): 108 to 225 s each on 8 vCPUs (AMD EPYC).", "PBEsol relaxation of a clean slab (8 atoms): 11 s on 16 vCPUs (AMD EPYC).", "PBEsol relaxation of whole layers, with the search for lower states, in the DFT code, 3 runs (9 to 11 atoms): 73 to 163 s each on 8 vCPUs (AMD EPYC).", "PBEsol relaxation of whole layers from a shifted start, with no symmetry, in the DFT code, 3 runs (9 to 11 atoms): 44 to 71 s each on 8 vCPUs (AMD EPYC).", "rev-vdW-DF2 relaxation of a clean slab (8 atoms): 10 s on 16 vCPUs (AMD EPYC).", "rev-vdW-DF2 relaxation of whole layers, with the search for lower states, in the DFT code, 3 runs (9 to 11 atoms): 68 to 168 s each on 8 vCPUs (AMD EPYC).", "rev-vdW-DF2 relaxation of whole layers from a shifted start, with no symmetry, in the DFT code, 3 runs (9 to 11 atoms): 60 to 80 s each on 8 vCPUs (AMD EPYC).", "RPBE relaxation of a clean slab (8 atoms): 12 s on 16 vCPUs (AMD EPYC).", "RPBE relaxation of whole layers, with the search for lower states, in the DFT code, 3 runs (9 to 11 atoms): 67 to 160 s each on 8 vCPUs (AMD EPYC).", "RPBE relaxation of whole layers from a shifted start, with no symmetry, in the DFT code, 3 runs (9 to 11 atoms): 52 to 119 s each on 8 vCPUs (AMD EPYC).", "r²SCAN+rVV10 single point of a clean slab, with the search for lower states, in the DFT code (8 atoms): 94 s on 16 vCPUs (AMD EPYC).", "r²SCAN+rVV10 states of a free atom in the DFT code (1 atoms): 43 s on 8 vCPUs (AMD EPYC).", "r²SCAN+rVV10 relaxation of a bulk metal in the DFT code (1 atoms): 11 s on 8 vCPUs (AMD EPYC).", "PBEsol single point of a clean slab, with the search for lower states, in the DFT code (8 atoms): 49 s on 16 vCPUs (AMD EPYC).", "PBEsol states of a free atom in the DFT code (1 atoms): 14 s on 8 vCPUs (AMD EPYC).", "PBEsol relaxation of a bulk metal in the DFT code (1 atoms): 8 s on 8 vCPUs (AMD EPYC).", "rev-vdW-DF2 single point of a clean slab, with the search for lower states, in the DFT code (8 atoms): 74 s on 16 vCPUs (AMD EPYC).", "rev-vdW-DF2 states of a free atom in the DFT code (1 atoms): 27 s on 8 vCPUs (AMD EPYC).", "rev-vdW-DF2 relaxation of a bulk metal in the DFT code (1 atoms): 9 s on 8 vCPUs (AMD EPYC).", "RPBE single point of a clean slab, with the search for lower states, in the DFT code (8 atoms): 52 s on 16 vCPUs (AMD EPYC).", "RPBE states of a free atom in the DFT code (1 atoms): 16 s on 8 vCPUs (AMD EPYC).", "RPBE relaxation of a bulk metal in the DFT code (1 atoms): 8 s on 8 vCPUs (AMD EPYC)."]}